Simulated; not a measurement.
{"series": "Local modes of B_Be–B_Be in wurtzite BeO, by charge", "what_changes": "the charge", "about": "These values are gathered from the members' own records, and the series may have further members that aren't given here. A pair of members is compared in the methods that have both. The methods disagree on it if two put it in opposite orders, each by more than any stated margin, and it's otherwise too close to tell if one is within that margin. Signs are counted likewise. A percentage is null where the mean size is within the margin. Agreement between methods doesn't show that they're right.", "quantities": [{"quantity": "the harmonic wavenumber of the highest local vibrational mode of the defect's light atoms and their neighbours, in cm⁻¹", "methods_and_checks": ["Plane-wave PAW DFT in VASP, by finite displacements, in cells of 64 to 224 sites. Each method relaxes the defect itself, on one fixed lattice. A mode counts as local only outside the host's phonon bands, so a defect with none may still vibrate faster than one whose mode lies in a gap between them. Another method's value is for the mode that is highest in r²SCAN, though it may not be that method's own highest. It's r²SCAN's value times their ratio, which may be from a smaller cell or fewer k-points. A small v is a vacancy. For modes of heavier atoms, r²SCAN passed a check against 45 measured lines in semiconductors, with none in an oxide. It found no mode for one. Its harmonic values of the rest were 2.0% off on average and 9% at worst, and its changes between defects in one host were 8% off, with the right sign in 269 of the 270 that were over 3%. HSE06 was about 2% off, and PBEsol and RPBE 3 to 4% too low."], "members": [{"member": "-2", "note": "In r²SCAN it lies 31% above the host's phonon bands. The light atom with the largest share is B (48%), which is nearest to O at 1.39 Å and B at 1.52 Å.", "r²SCAN": 1429.0, "HSE06": 1437.0, "PBEsol": 1382.0, "RPBE": 1395.0}, {"member": "-1", "note": "In r²SCAN it lies 12% above the host's phonon bands. The light atom with the largest share is B (47%), which is nearest to O at 1.52 Å and O at 1.52 Å.", "r²SCAN": 1225.0, "HSE06": 1232.0, "PBEsol": 1191.0, "RPBE": 1208.0}, {"member": "0", "note": "In r²SCAN it lies 11% above the host's phonon bands. The light atom with the largest share is B (55%), which is nearest to O at 1.40 Å and O at 1.61 Å.", "r²SCAN": 1211.0, "HSE06": 1215.0, "PBEsol": 1176.0, "RPBE": 1185.0}], "agreement": {"margin": 10.0, "all methods": {"on_each_member's_sign": {"agree": 3, "disagree": 0}, "on_each_pair's_order": {"agree": 3, "disagree": 0}}, "HSE06 against r²SCAN": {"on_each_member's_sign": {"agree": 3, "disagree": 0}, "on_each_pair's_order": {"agree": 3, "disagree": 0}, "mean_difference": 6.33, "mean_absolute_difference_as_percent_of_the_mean_size": 0.5, "mean_absolute_difference_in_changes_between_members_as_percent_of_their_mean_size": 1.8}, "PBEsol against r²SCAN": {"on_each_member's_sign": {"agree": 3, "disagree": 0}, "on_each_pair's_order": {"agree": 3, "disagree": 0}, "mean_difference": -38.7, "mean_absolute_difference_as_percent_of_the_mean_size": 3.0, "mean_absolute_difference_in_changes_between_members_as_percent_of_their_mean_size": 6.0}, "RPBE against r²SCAN": {"on_each_member's_sign": {"agree": 3, "disagree": 0}, "on_each_pair's_order": {"agree": 3, "disagree": 0}, "mean_difference": -25.7, "mean_absolute_difference_as_percent_of_the_mean_size": 2.0, "mean_absolute_difference_in_changes_between_members_as_percent_of_their_mean_size": 7.8}}}]}